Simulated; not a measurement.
{"formula": "La5Pt2As", "space_group": "I4/mcm", "property": "plasma frequency and Fermi velocity", "method": {"name": "r²SCAN", "program": "The DFT code and BoltzTraP2 26.3.1", "known_error": "In our tests on 28 metals, its plasma frequencies missed the measured ones by 13% in the median and were mostly too high, most of all in the magnets Fe and FeSn, at 1.7 and 2.6 times the measured."}, "notes": ["BoltzTraP2 interpolated the bands from 6517 irreducible k-points. The sums over the Fermi surface are at 300 K, without spin–orbit coupling. The plasma frequency is Drude's, unscreened. All electrons are taken to have one mean free path λ, which isn't calculated. Correlations that make electrons heavier are left out."], "structure": {"cell": {"a": 8.256, "c": 13.227}, "sites": [["La", "4c", 0, 0, 0], ["La", "16l", 0.1608, 0.6608, 0.142], ["Pt", "8h", 0.3638, 0.8638, 0], ["As", "4a", 0, 0, 0.25]], "relaxed_in": "r²SCAN", "starting_structure": "a guess, made by putting other elements into a structure that a learned potential had relaxed, and scaling its cell"}, "values": {"plasma_frequency_eV": 2.06, "rms_fermi_velocity_1e5_m_per_s": 2.66, "resistivity_times_mean_free_path_1e-16_ohm_m2": 34.7, "lowest_plasma_frequency_eV": 1.37, "highest_plasma_frequency_eV": 2.34, "resistivity_times_mean_free_path_along_best_axis_1e-16_ohm_m2": 28.6, "resistivity_times_mean_free_path_along_worst_axis_1e-16_ohm_m2": 60.8}, "ground_state": {"method": "r²SCAN", "program": "dft", "energy_above_hull_meV_per_atom": 86, "magnetic_order": "none"}, "notes_on_the_results": {"notes": ["The plasma frequency is 2.34 eV in the ab plane and 1.37 along c, with a root mean square of 2.06. On their own k-mesh, these sums have 0.65 states per eV and atom at the Fermi level.", "The resistivity times λ is 28.6 × 10⁻¹⁶ Ω m² in the ab plane and 60.8 along c, with a harmonic mean of 34.7."]}, "run_times": {"this_property": ["r²SCAN single point with band energies, 21 runs (16 atoms, 5×5×5 k-mesh): from 9 s (bands at 27 k-points) to 5.0 min (bands at 931 k-points) on 16 vCPUs, summing to 33 min.", "BoltzTraP2, band interpolation and Boltzmann transport, 6 runs (16 atoms): from 2 s (11 bands, 27 irreducible k-points) to 50 s (12 bands, 2,223 irreducible k-points) on 4 vCPUs (AMD EPYC), summing to 75 s.", "BoltzTraP2, band interpolation and Boltzmann transport (16 atoms, 12 bands, 6,517 irreducible k-points): 3.4 min on 32 vCPUs (AMD EPYC).", "Together these used 11 vCPU-hours."]}}